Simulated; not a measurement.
{"formula": "Ca2NbN3", "space_group": "C2/c", "property": "phonon spectrum", "method": {"name": "harmonic phonons by finite displacements in r²SCAN", "program": "Our DFT code for the forces and phonopy 4.13 for the interpolation, with our own scripts for the force constants and sums", "known_error": "In our tests of r²SCAN, 11 of 136 crystals with a measured structure had an imaginary mode, and in 7 crystals whose lowest mode was at 20i to 73i cm⁻¹, VASP's lay within 9 cm⁻¹ of it."}, "notes": ["The force constants are from frozen waves at 6 distinct wavevectors, on a superlattice that is at least 11 Å across.", "The LO–TO splitting is from Born charges and ε∞ found by perturbation theory in our DFT code with r²SCAN.", "The optical frequencies at Γ are without the shift of the longitudinal modes.", "The zone's boundary is listed only where a wave doubles the cell.", "The dispersion's lines are in the reciprocal axes of the conventional cell, and run from Γ up to the wave that doubles the primitive cell. A point with * is interpolated, which is least sure for the lowest branches, and can make a real mode imaginary. At ζ = 0 the longitudinal modes have their shift for that direction.", "A negative frequency is an imaginary one.", "Wavevectors q are in the reciprocal axes of the conventional cell.", "The remaining notes are on the crystal's structure and ground state.", "The gap in r²SCAN is typically 20 to 30% too narrow, by our tests."], "caution": "Some of these results are doubtful; see the notes after them.", "values": {"has_imaginary_modes": true, "most_imaginary_frequency_cm-1": -29, "most_imaginary_at": "q = (1, 0, 0)", "highest_frequency_cm-1": 784, "optical_frequencies_at_gamma_cm-1": [-13, 108, 184, 193, 209, 213, 219, 230, 239, 268, 274, 279, 304, 315, 315, 316, 346, 362, 371, 401, 408, 431, 438, 464, 491, 496, 509, 541, 596, 601, 609, 743, 759], "highest_longitudinal_frequency_at_gamma_cm-1": 784, "frequencies_at_zone_boundary_cm-1": {"q = (1, 0, 0)": [-29, 100, 113, 127, 164, 174, 183, 218, 218, 220, 237, 239, 259, 270, 270, 286, 294, 307, 313, 341, 377, 385, 395, 402, 439, 442, 455, 470, 507, 520, 595, 615, 644, 674, 739, 766], "q = (1/2, 1/2, 0)": [55, 93, 114, 126, 134, 145, 180, 200, 200, 230, 231, 241, 249, 256, 259, 294, 307, 321, 330, 360, 367, 377, 394, 401, 440, 440, 466, 488, 499, 515, 559, 603, 638, 707, 749, 774], "q = (1/2, 1/2, 1/2)": [70, 106, 128, 136, 152, 177, 196, 210, 218, 224, 238, 256, 259, 265, 270, 293, 302, 307, 352, 356, 373, 392, 396, 407, 426, 446, 476, 480, 483, 520, 596, 605, 644, 673, 751, 756], "q = (0, 0, 1/2)": [102, 102, 115, 115, 176, 176, 198, 198, 209, 209, 236, 236, 247, 247, 292, 292, 323, 323, 363, 363, 371, 371, 393, 393, 430, 430, 473, 473, 512, 512, 612, 612, 665, 665, 749, 749], "q = (1, 0, 1/2)": [148, 148, 149, 149, 161, 161, 183, 183, 223, 223, 243, 243, 271, 271, 289, 289, 297, 297, 357, 357, 384, 384, 417, 417, 444, 444, 469, 469, 556, 556, 572, 572, 617, 617, 750, 750]}, "dispersion_cm-1": {"(ζ, 0, 0)": {"ζ = 0": [0, 0, 0, 93, 108, 184, 193, 213, 219, 219, 230, 250, 268, 274, 279, 315, 315, 316, 343, 353, 362, 371, 408, 408, 431, 438, 464, 491, 507, 509, 596, 601, 609, 681, 743, 759], "ζ = 1/2*": [53, 64, 98, 112, 144, 155, 203, 207, 219, 220, 225, 235, 262, 275, 278, 293, 302, 318, 335, 347, 372, 375, 403, 409, 440, 441, 449, 491, 497, 514, 595, 610, 623, 681, 740, 763], "ζ = 1": [-29, 100, 113, 127, 164, 174, 183, 218, 218, 220, 237, 239, 259, 270, 270, 286, 294, 307, 313, 341, 377, 385, 395, 402, 439, 442, 455, 470, 507, 520, 595, 615, 644, 674, 739, 766]}, "(0, ζ, 0)": {"ζ = 0": [-13, 0, 0, 0, 108, 184, 197, 209, 213, 219, 230, 239, 268, 274, 283, 304, 315, 316, 338, 346, 362, 371, 401, 408, 431, 438, 468, 491, 496, 509, 541, 601, 609, 725, 759, 784], "ζ = 1/2*": [25, 73, 115, 133, 140, 150, 172, 184, 210, 224, 234, 237, 241, 265, 277, 289, 311, 320, 329, 356, 366, 382, 390, 402, 437, 447, 465, 476, 487, 520, 577, 613, 616, 712, 748, 778], "ζ = 1": [-29, 100, 113, 127, 164, 174, 183, 218, 218, 220, 237, 239, 259, 270, 270, 286, 294, 307, 313, 341, 377, 385, 395, 402, 439, 442, 455, 470, 507, 520, 595, 615, 644, 674, 739, 766]}, "(0, 0, ζ)": {"ζ = 0": [0, 0, 0, 108, 143, 184, 193, 213, 213, 219, 230, 268, 274, 279, 293, 315, 315, 316, 323, 362, 371, 376, 406, 408, 431, 438, 464, 491, 503, 509, 596, 601, 609, 714, 743, 759], "ζ = 1/4*": [51, 65, 111, 115, 142, 181, 187, 203, 221, 227, 227, 247, 259, 267, 289, 303, 315, 327, 336, 367, 371, 382, 388, 414, 418, 443, 452, 498, 507, 508, 602, 610, 624, 698, 743, 760], "ζ = 1/2": [102, 102, 115, 115, 176, 176, 198, 198, 209, 209, 236, 236, 247, 247, 292, 292, 323, 323, 363, 363, 371, 371, 393, 393, 430, 430, 473, 473, 512, 512, 612, 612, 665, 665, 749, 749]}}, "density_of_states": {"bin_width_cm-1": 40, "percent_of_modes": [0, 2, 5, 6, 8, 10, 9, 10, 5, 8, 6, 7, 7, 1, 3, 5, 2, 1, 4, 2], "percent_imaginary": "<0.1"}, "mean_frequency_cm-1": null, "zero_point_energy_meV_per_atom": null, "vibrational_entropy_J_per_K_mol_atoms": null, "isochoric_heat_capacity_J_per_K_mol_atoms": null}, "structure": {"cell": {"a": 10.343, "b": 6.724, "c": 5.949, "beta": 116.94}, "sites": [["Ca", "8f", 0.1672, 0.0837, 0.0798], ["Nb", "4e", 0, 0.4195, 0.25], ["N", "4e", 0, 0.1332, 0.25], ["N", "8f", 0.1416, 0.4385, 0.0617]], "relaxed_in": "r²SCAN", "starting_structure": "a guess, made by putting other elements into another crystal's structure, and relaxing or resizing it with learned potentials"}, "ground_state": {"method": "r²SCAN", "program": "our DFT code", "energy_above_hull_meV_per_atom": 17, "magnetic_order": "none"}, "notes_on_the_results": {"notes": ["There are imaginary modes at 2 of the 6 wavevectors that were calculated. The lowest calculated mode is 29i cm⁻¹ at the zone-boundary point q = (1, 0, 0). It has 45% of its kinetic energy on Nb, 38% on Ca and 17% on N. So the crystal would distort at 0 K, unless zero-point motion prevents it. Heat can make such a structure stable, which harmonic phonons can't show.", "The sums over the modes don't count as values, since they need every mode to be real. With every imaginary mode taken as a real one of the same size, the sums over the zone give a mean frequency of 357 cm⁻¹, a zero-point energy of 66.5 meV per atom, and at 298 K an entropy of 18.5 and a heat capacity of 19.2 J/(K·mol of atoms). The lowest gap in the spectrum runs from 725 to 737 cm⁻¹.", "The remaining notes are on the crystal's structure and ground state.", "The crystal lies 17 meV per atom above another structure of this formula, one from our own calculations in space group Cc."]}, "run_times": {"this_property": ["Our DFT code, r²SCAN single point (12 atoms, 192 k-points): 26 s on 4 vCPUs (AMD EPYC).", "Our DFT code, r²SCAN single point, 84 runs: from 7 s (12 atoms, 192 k-points) to 25 s (24 atoms, 96 k-points) on 16 vCPUs (AMD EPYC), summing to 24 min.", "Our DFT code, r²SCAN DFPT permittivity and Born charges with their ground state (12 atoms, 80 k-points, further k-points of its own for the field's response): 13 s on 16 vCPUs (AMD EPYC).", "phonopy, phonon spectrum and thermal properties from given force constants (12 atoms): 5 s on 4 vCPUs (AMD EPYC).", "phonopy, phonon density of states from given force constants (12 atoms): 2 s on 4 vCPUs (AMD EPYC).", "phonopy, phonon dispersion from given force constants (12 atoms): 2 s on 4 vCPUs (AMD EPYC).", "Together these used 6.5 vCPU-hours."]}}